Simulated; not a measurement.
{"formula": "AsAtO5", "space_group": "Cc", "property": "Bader charges", "method": {"name": "r²SCAN, with Bader's analysis of the density", "program": "our DFT code", "known_error": "In our tests on over 100 crystals, our DFT code's and VASP's mean charges of an element differed by 0.01 e in the median, and by about 0.3 e at most, in perchlorates, where our DFT code's match a calculation with all the electrons."}, "notes": ["Sites are numbered by element in the order of the structure's list, and are given only where an element's atoms differ by 0.05 e or more.", "A Bader charge is not an oxidation state: in a salt it's usually smaller, and in an alloy it also counts how the atoms share the space.", "Our own script averages the atoms' charges, and gives any maximum of the density on a bond between two like atoms of a non-metal or metalloid to those atoms.", "The values leave out spin–orbit coupling.", "The remaining notes are on the crystal's structure and ground state.", "Nearly all the compounds of At from which the hull is built are copies of like elements' compounds, so a missing competing phase is likelier than usual.", "Spin–orbit coupling, left out unless a result names it, is strong in At. In our r²SCAN tests it raised four astatides' formation energies by 0.2 eV per At atom, lowered KAtF₄'s by as much, and narrowed the astatides' gaps by up to 0.9 eV.", "The gap in r²SCAN is typically 20 to 30% too narrow, by our tests.", "With spin–orbit coupling a gap in r²SCAN is usually too narrow, so it needn't be nearer the real one than the gap without."], "values": {"mean_charges_e": {"As": 2.87, "At": 2.93, "O": -1.16}, "charges_of_unlike_sites_e": {"O1": -1.08, "O2": -1.17, "O3": -1.19, "O4": -1.19, "O5": -1.17}, "mean_basin_volumes_Å3": {"As": 7.9, "At": 15.1, "O": 17.1}}, "structure": {"cell": {"a": 8.119, "b": 7.506, "c": 8.101, "beta": 118.29}, "sites": [["As", "4a", 0, 0.1449, 0], ["At", "4a", 0.2454, 0.2505, 0.7455], ["O", "4a", 0.0303, 0.3377, 0.5362], ["O", "4a", 0.1139, 0.2795, 0.9217], ["O", "4a", 0.1581, 0.0244, 0.1841], ["O", "4a", 0.3428, 0.4773, 0.3172], ["O", "4a", 0.3892, 0.2187, 0.5801]], "relaxed_in": "r²SCAN", "starting_structure": "a guess, made by putting other elements into another crystal's structure, with its cell estimated from like compounds, by learned potentials and a fit to DFT's volumes"}, "ground_state": {"method": "r²SCAN", "program": "our DFT code", "energy_above_hull_meV_per_atom": 0, "magnetic_order": "none"}, "run_times": {"this_property": ["Our DFT code, r²SCAN single point with Bader charges (14 atoms, 180 k-points): 61 s on 4 vCPUs (Intel Xeon)."]}}